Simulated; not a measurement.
{"material": "R-3m Sb(0001) on I-42d CuBS₂(103)", "family": "metals on semiconductors and insulators", "design": {"substrate": "CuBS2", "film": "Sb", "fit": 1}, "method": "One abrupt interface between two stoichiometric slabs in vacuum, at 0 K, with the film strained to the substrate. Each crystal was relaxed beforehand in r²SCAN+rVV10 in VASP. The learned potential PET-MAD ranked its faces and endings, and with D3 chose the arrangement, and but for a ferromagnet set the film's thinning and inner displacements and each slab's far face, which DFT holds as they are. r²SCAN+rVV10 in our DFT code (PAW, 480 eV, dipole correction) relaxed up to 6 Å on each side of the interface, and the same atoms of each slab alone, for up to three pairs of endings. The values are those of the pair with the highest work of separation less what its two cuts cost in the potential. Band edges are those of the unstrained bulk crystals in HSE06, plus any spin–orbit shift from r²SCAN in VASP, lined up by the atoms' potentials in each slab's middle, and followed to the interface along any field there.", "check_against_measurements": {"summary": "The barriers were compared with published measurements on 249 pairs, whatever face was measured and with a pair's two barriers related by its measured gap, and were 0.45 eV off for electrons and 0.53 for holes (root mean square), with the largest misses on wide gaps. Their differences between two substrates under one metal beat predicting none, though for electrons only narrowly without the gaps of over 5 eV, but those between two metals on one substrate didn't: they were 0.44 eV off against 0.38, though 70% of those measured at 0.2 eV or more had the right sign. The works were compared with those of 62 pairs, mostly from liquid drops on ceramics or glass and then raised by 28% (the median by which the solid metals' calculated surface energies exceed their liquids' measured surface tensions), and were 0.76 J/m² too high on average, most of all on nitrides, SiC and diamond, and their differences were worse than predicting none (1.04 against 0.54 J/m²). The dipole is unchecked. Where two metals' barriers were calculated to differ by 0.65 eV or more, the measured difference was typically a third of that, so a ranking of metals is the calculation's, and may not hold in real contacts. The 25 electron barriers that were calculated at 0.6 eV or less, with 1.5 eV or more for holes, were 0.5 eV too low on average. About a fifth of the library was added after this comparison: most of its magnets, ordered alloys and semimetals, every crystal of over 24 atoms, and those with Pr, Nd or a noble gas. Eleven electron barriers with those metals, seven of them Cr's, were then 0.77 eV off, or 0.43 without Cr on BN, which was 2.2 eV too low. Three more were stopped unfinished.", "properties": {"electron barrier": {"bar": "missed, with an error in a change of substrate of 0.63 eV, against a bar of 0.40 and 1.31 for predicting no change", "least_change_taken_as_resolved": "0.65 eV"}, "hole barrier": {"bar": "missed, with an error in a change of substrate of 0.80 eV, against a bar of 0.40 and 1.71 for predicting no change", "least_change_taken_as_resolved": "0.8 eV"}}, "failed": {"a barrier's change between two metals on one substrate": "an error of 0.44 eV, against a bar of 0.40 and 0.38 for predicting no change", "work of separation": "an error in a change of 1.04 J/m², against a bar of 0.45 and 0.54 for predicting no change"}}, "known_limit": "Against measurements of liquid metals on crystals with a gap, this method's works of separation did worse than predicting no change. They are those of ideal, clean faces, and can be many times the measured ones, above all on diamond, SiC and nitrides. Where a line on other endings gives only their values, their warnings weren't printed. Such an ending may have a field, charge in its bands, next to no gap or rearranged atoms, as about half of those in a test of junctions did. Our DFT code often warns that a k-mesh, which is shifted off Γ, lacks the crystal's symmetry. For 107 bulk crystals with that warning, the HSE06 gaps were within 0.1 eV of VASP's. Its effect on the slabs is untested.", "warnings": ["Nothing tests whether the two crystals would react, or whether this interface could be grown. Other faces, endings or oxygen contents can give very different values."], "substrate": {"formula": "CuBS2", "space_group": "I-42d", "lattice_lengths_A": [4.974, 4.974, 9.012], "face": "(103)", "cells_in_the_ending": 1, "outer_planes_before_relaxing": "Cu, S at 0.3 Å, CuS at 0.7 Å, B at 1.3 Å", "hse06_gap_eV": 2.74, "spin_orbit_coupling_included": true, "bare_ionisation_energy_eV": 6.07, "bare_electron_affinity_eV": 3.34}, "film": {"formula": "Sb", "space_group": "R-3m", "lattice_lengths_A": [4.33, 4.33, 11.337], "face": "(0001)", "cells_in_the_ending": 1, "outer_planes_before_relaxing": "Sb, Sb at 1.5 Å", "bare_work_function_eV": 4.27}, "fit": "8 cells of Sb(0001) on 3 of CuBS₂(103), with [41-50] along [3-3-1], in 130.1 Å² and 232 atoms; the film is strained by +0.7% and −0.5% in the plane and −0.1% along its normal", "values": {"electron_barrier_eV": 1.36, "hole_barrier_eV": 1.38, "work_of_separation_J_per_m2": 0.41, "shortest_distance_across_A": 2.58, "interface_dipole_eV": -0.43}, "standard_errors": {}, "definitions": {"electron_barrier_eV": "The substrate's conduction edge less the Fermi level.", "hole_barrier_eV": "The Fermi level less the substrate's valence edge.", "work_of_separation_J_per_m2": "The energy to part the interface into two relaxed slabs, with the film still strained.", "shortest_distance_across_A": "The shortest distance between an atom of the substrate and one of the film.", "interface_dipole_eV": "How far joining raises the film's levels against the substrate's, from where a common vacuum level puts them."}, "search": ["the learned potential PET-MAD, with D3's dispersion, relaxed 32 placings of 2 pairs of endings, and has a work of separation of 0.47 J/m² for this one", "CuBS₂ ends, before relaxing and in one cell of its face, in Cu, S at 0.3 Å, CuS at 0.7 Å, B at 1.3 Å", "Sb ends, before relaxing and in one cell of its face, in Sb, Sb at 1.5 Å"], "other_endings": ["in the same DFT with CuBS₂ ending in S, B at 0.5 Å, S at 0.8 Å, B at 1.1 Å, which ranks 0.21 J/m² behind: electron barrier 0.63 eV, hole barrier 2.11 eV, dipole −0.50 eV and work of separation 0.20 J/m²"], "bonding": "shortest distance across 2.58 Å (Sb–Cu, the film's atom first); contacts within 1.17 times their covalent radii and 0.7 Å of both atoms' shortest: Sb–Cu 3.1 per nm² at 2.58–2.80 Å", "structure": {"cell_A": [[-7.462, -8.717, 0.0], [7.462, -8.717, 0.0], [0.0, 0.0, 48.0]], "symbols": "S B S B S Cu S Cu S B S B S Cu S Cu S B S B S Cu S Cu S B S B S Cu S Cu S B S B S Cu S Cu S B S B S Cu S Cu S B S B S Cu S Cu S B S B S Cu S Cu S B S B S Cu S Cu S B S B S Cu S Cu S B S B S Cu S Cu S B S B S Cu S Cu S B S B S Cu S Cu S B S B S Cu S Cu S B S B S Cu S Cu S B S B S Cu S Cu S B S B S Cu S Cu S B S B S Cu S Cu S B S B S Cu S Cu S B S B S Cu S Cu S B S B S Cu S Cu Sb Sb Sb Sb Sb Sb Sb Sb Sb Sb Sb Sb Sb Sb Sb Sb Sb Sb Sb Sb Sb Sb Sb Sb Sb Sb Sb Sb Sb Sb Sb Sb Sb Sb Sb Sb Sb Sb Sb Sb Sb Sb Sb Sb Sb Sb Sb Sb Sb Sb Sb Sb Sb Sb Sb Sb Sb Sb Sb Sb Sb Sb Sb Sb", "substrate_atoms": 168, "positions_from_the_learned_potential_A": [[-1.27, -5.71, 7.42], [-2.07, -6.87, 8.43], [-1.54, -8.67, 8.22], [0.24, -1.33, 9.25], [3.72, -11.62, 9.13], [-0.12, -4.82, 9.14], [1.53, -6.44, 9.66], [-0.06, -8.04, 9.9], [6.12, -9.93, 10.14], [4.96, -11.48, 10.61], [-1.48, -4.35, 10.91], [-2.52, -5.97, 11.27], [-1.26, -7.39, 11.71], [0.01, -0.58, 11.84], [3.99, -10.95, 12.22], [-0.02, -3.86, 12.54], [1.23, -5.72, 12.74], [0.0, -7.15, 13.17], [5.96, -8.8, 13.5], [4.97, -10.44, 13.82], [-1.24, -3.15, 14.27], [-2.49, -5.02, 14.46], [-0.98, -6.67, 14.78], [-2.49, -8.32, 15.1], [3.73, -10.19, 15.29], [0.0, -2.89, 15.75], [0.98, -4.54, 16.07], [0.0, -6.19, 16.39], [1.24, -7.61, 16.85], [4.97, -9.48, 17.03], [-0.98, -2.41, 17.35], [-2.49, -4.06, 17.67], [-1.24, -5.93, 17.86], [-2.49, -7.35, 18.32], [3.47, -9.0, 18.64], [0.0, -1.93, 18.96], [3.73, -12.07, 19.42], [-0.0, -5.22, 19.6], [1.52, -6.85, 19.93], [0.02, -8.51, 20.22], [-1.24, -1.68, 20.44], [-2.49, -3.1, 20.86], [-1.5, -4.73, 21.21], [-2.5, -6.37, 21.54], [-1.23, -7.8, 21.95], [-0.04, -0.97, 22.22], [4.03, -11.31, 22.49], [-0.01, -4.25, 22.88], [1.29, -6.1, 23.0], [0.01, -7.51, 23.41], [5.99, -9.16, 23.9], [5.39, -10.9, 23.7], [-1.22, -3.43, 24.64], [-2.11, -5.45, 24.41], [-0.7, -7.03, 25.07], [-2.46, -8.34, 25.31], [3.7, -5.71, 7.42], [2.9, -6.87, 8.43], [3.44, -8.67, 8.22], [-2.25, -10.05, 9.25], [1.23, -2.9, 9.13], [-2.6, -13.54, 9.14], [-0.95, -15.16, 9.66], [4.92, -8.04, 9.9], [-3.83, -9.93, 10.14], [-4.99, -11.48, 10.61], [3.49, -4.35, 10.91], [2.46, -5.97, 11.27], [3.72, -7.39, 11.71], [-2.48, -9.3, 11.84], [1.51, -2.23, 12.22], [-2.5, -12.57, 12.54], [-1.25, -14.44, 12.74], [4.97, -7.15, 13.17], [-3.99, -8.8, 13.5], [-4.97, -10.44, 13.82], [-3.73, -11.87, 14.27], [2.49, -5.02, 14.46], [3.99, -6.67, 14.78], [2.49, -8.32, 15.1], [1.24, -1.47, 15.29], [-2.49, -11.61, 15.75], [-1.51, -13.26, 16.07], [4.97, -6.19, 16.39], [6.22, -7.61, 16.85], [-4.97, -9.48, 17.03], [-3.47, -11.13, 17.35], [2.49, -4.06, 17.67], [3.73, -5.93, 17.86], [2.49, -7.35, 18.32], [-6.48, -9.0, 18.64], [-2.49, -10.65, 18.96], [1.24, -3.35, 19.42], [-2.49, -13.94, 19.6], [-0.98, -15.57, 19.93], [5.0, -8.52, 20.23], [-3.72, -10.38, 20.43], [2.49, -3.09, 20.85], [3.5, -4.71, 21.23], [2.52, -6.36, 21.52], [3.75, -7.81, 21.95], [-2.5, -9.68, 22.21], [1.56, -2.56, 22.48], [-2.62, -12.91, 23.03], [-1.29, -14.81, 23.06], [4.9, -7.54, 23.48], [-3.93, -9.17, 23.88], [-4.58, -10.9, 23.75], [-3.85, -12.13, 24.81], [2.7, -5.44, 24.69], [4.04, -7.16, 25.12], [2.5, -8.7, 25.42], [1.22, -14.42, 7.42], [0.41, -15.59, 8.43], [-6.51, -8.67, 8.22], [2.72, -10.05, 9.25], [-1.26, -11.62, 9.13], [2.37, -13.54, 9.14], [-3.44, -6.44, 9.66], [-5.03, -8.04, 9.9], [1.14, -9.93, 10.14], [-0.01, -11.48, 10.61], [1.0, -13.06, 10.91], [-0.03, -14.68, 11.27], [-6.23, -7.39, 11.71], [2.49, -9.3, 11.84], [-0.98, -10.95, 12.22], [2.47, -12.57, 12.54], [-3.74, -5.72, 12.74], [-4.97, -7.15, 13.17], [0.98, -8.8, 13.5], [-0.0, -10.44, 13.82], [1.24, -11.87, 14.27], [-0.0, -13.74, 14.46], [1.51, -15.39, 14.78], [0.0, -17.03, 15.1], [-1.24, -10.19, 15.29], [2.49, -11.61, 15.75], [3.47, -13.26, 16.07], [-4.97, -6.19, 16.39], [-3.73, -7.61, 16.85], [0.0, -9.48, 17.03], [1.51, -11.13, 17.35], [-0.0, -12.77, 17.67], [1.24, -14.65, 17.86], [-0.0, -16.07, 18.32], [-1.51, -9.0, 18.64], [2.49, -10.65, 18.96], [-1.24, -12.07, 19.42], [2.49, -13.94, 19.6], [-3.47, -6.86, 19.93], [-4.97, -8.51, 20.24], [1.24, -10.39, 20.43], [-0.01, -11.82, 20.86], [0.99, -13.44, 21.24], [-0.03, -15.08, 21.56], [-6.23, -7.82, 21.97], [2.49, -9.69, 22.18], [-0.96, -11.32, 22.49], [2.36, -12.91, 23.03], [-3.76, -6.1, 23.03], [-5.03, -7.56, 23.46], [1.04, -9.2, 23.83], [0.37, -10.92, 23.74], [1.12, -12.13, 24.82], [0.34, -14.17, 24.48], [-5.82, -7.14, 25.12], [-0.14, -17.08, 25.54], [3.09, -7.81, 40.58], [1.86, -5.63, 39.08], [4.36, -5.63, 36.76], [-4.33, -12.16, 35.27], [1.88, -5.63, 33.01], [4.38, -5.61, 31.5], [3.19, -7.74, 29.09], [1.88, -5.63, 27.51], [-0.64, -14.35, 40.58], [-1.87, -12.16, 39.08], [0.63, -12.16, 36.76], [-0.6, -9.98, 35.27], [-1.85, -12.16, 33.01], [0.65, -12.16, 31.52], [-0.54, -14.32, 29.22], [-1.79, -12.23, 27.59], [-0.64, -5.63, 40.58], [-1.87, -3.45, 39.08], [0.63, -3.45, 36.76], [-0.6, -1.27, 35.27], [-1.85, -3.45, 33.01], [0.65, -3.46, 31.51], [-0.59, -5.66, 29.12], [-1.85, -3.42, 27.77], [-4.37, -12.17, 40.58], [-5.6, -9.99, 39.08], [-3.1, -9.98, 36.76], [-4.33, -7.81, 35.27], [-5.58, -9.98, 33.01], [-3.08, -9.99, 31.51], [-4.32, -12.2, 29.06], [-5.63, -9.95, 27.65], [-0.64, -9.99, 40.58], [-1.87, -7.81, 39.08], [0.63, -7.8, 36.76], [-0.6, -5.63, 35.27], [-1.85, -7.81, 33.01], [0.67, -7.8, 31.5], [-0.58, -10.05, 29.13], [-2.04, -7.92, 27.83], [-0.64, -1.27, 40.58], [5.59, -7.81, 39.08], [0.63, -16.52, 36.76], [-0.6, -14.34, 35.27], [5.61, -7.81, 33.01], [0.63, -16.53, 31.54], [-0.54, -1.32, 29.31], [5.86, -7.87, 27.69], [-4.37, -7.81, 40.58], [1.86, -14.34, 39.08], [-3.1, -5.63, 36.76], [3.13, -12.16, 35.27], [1.88, -14.34, 33.01], [-3.09, -5.62, 31.52], [-4.47, -7.84, 29.31], [1.98, -14.28, 27.8], [3.09, -12.17, 40.58], [1.86, -9.99, 39.08], [4.36, -9.98, 36.76], [3.13, -7.81, 35.27], [1.88, -9.98, 33.01], [4.38, -9.97, 31.52], [3.16, -12.1, 29.29], [1.99, -9.92, 27.64]], "relaxed_positions_A": [[-1.27, -5.71, 7.42], [-2.07, -6.87, 8.43], [-1.54, -8.67, 8.22], [0.24, -1.33, 9.25], [3.72, -11.62, 9.13], [-0.12, -4.82, 9.14], [1.53, -6.44, 9.66], [-0.06, -8.04, 9.9], [6.12, -9.93, 10.14], [4.96, -11.48, 10.61], [-1.48, -4.35, 10.91], [-2.52, -5.97, 11.27], [-1.26, -7.39, 11.71], [0.01, -0.58, 11.84], [3.99, -10.95, 12.22], [-0.02, -3.86, 12.54], [1.23, -5.72, 12.74], [0.0, -7.15, 13.17], [5.96, -8.8, 13.5], [4.97, -10.44, 13.82], [-1.24, -3.15, 14.27], [-2.49, -5.02, 14.46], [-0.98, -6.67, 14.78], [-2.49, -8.32, 15.1], [3.73, -10.19, 15.29], [0.0, -2.89, 15.75], [0.98, -4.54, 16.07], [0.0, -6.19, 16.39], [1.24, -7.61, 16.85], [4.97, -9.48, 17.03], [-0.98, -2.41, 17.35], [-2.49, -4.06, 17.67], [-1.24, -5.93, 17.86], [-2.49, -7.35, 18.32], [3.47, -9.0, 18.64], [0.0, -1.93, 18.96], [3.73, -12.07, 19.42], [0.0, -5.22, 19.6], [1.52, -6.85, 19.93], [0.03, -8.51, 20.22], [-1.24, -1.68, 20.44], [-2.5, -3.11, 20.87], [-1.49, -4.74, 21.22], [-2.49, -6.38, 21.55], [-1.23, -7.81, 21.95], [-0.04, -0.96, 22.23], [4.04, -11.32, 22.5], [0.01, -4.27, 22.9], [1.3, -6.12, 23.03], [0.01, -7.53, 23.41], [6.02, -9.17, 23.91], [5.43, -10.91, 23.69], [-1.19, -3.43, 24.66], [-2.07, -5.47, 24.44], [-0.68, -7.09, 25.08], [-2.51, -8.32, 25.36], [3.7, -5.71, 7.42], [2.9, -6.87, 8.43], [3.44, -8.67, 8.22], [-2.25, -10.05, 9.25], [1.23, -2.9, 9.13], [-2.6, -13.54, 9.14], [-0.95, -15.16, 9.66], [4.92, -8.04, 9.9], [-3.83, -9.93, 10.14], [-4.99, -11.48, 10.61], [3.49, -4.35, 10.91], [2.46, -5.97, 11.27], [3.72, -7.39, 11.71], [-2.48, -9.3, 11.84], [1.51, -2.23, 12.22], [-2.5, -12.57, 12.54], [-1.25, -14.44, 12.74], [4.97, -7.15, 13.17], [-3.99, -8.8, 13.5], [-4.97, -10.44, 13.82], [-3.73, -11.87, 14.27], [2.49, -5.02, 14.46], [3.99, -6.67, 14.78], [2.49, -8.32, 15.1], [1.24, -1.47, 15.29], [-2.49, -11.61, 15.75], [-1.51, -13.26, 16.07], [4.97, -6.19, 16.39], [6.22, -7.61, 16.85], [-4.97, -9.48, 17.03], [-3.47, -11.13, 17.35], [2.49, -4.06, 17.67], [3.73, -5.93, 17.86], [2.49, -7.35, 18.32], [-6.48, -9.0, 18.64], [-2.49, -10.65, 18.96], [1.24, -3.35, 19.42], [-2.49, -13.94, 19.6], [-0.98, -15.57, 19.93], [5.0, -8.52, 20.23], [-3.72, -10.38, 20.44], [2.49, -3.1, 20.86], [3.51, -4.72, 21.24], [2.52, -6.37, 21.54], [3.76, -7.82, 21.95], [-2.48, -9.68, 22.22], [1.56, -2.57, 22.49], [-2.59, -12.95, 23.02], [-1.26, -14.82, 23.07], [4.91, -7.56, 23.49], [-3.92, -9.19, 23.88], [-4.56, -10.92, 23.74], [-3.82, -12.15, 24.79], [2.66, -5.46, 24.81], [4.08, -7.18, 25.13], [2.48, -8.69, 25.44], [1.22, -14.42, 7.42], [0.41, -15.59, 8.43], [-6.51, -8.67, 8.22], [2.72, -10.05, 9.25], [-1.26, -11.62, 9.13], [2.37, -13.54, 9.14], [-3.44, -6.44, 9.66], [-5.03, -8.04, 9.9], [1.14, -9.93, 10.14], [-0.01, -11.48, 10.61], [1.0, -13.06, 10.91], [-0.03, -14.68, 11.27], [-6.23, -7.39, 11.71], [2.49, -9.3, 11.84], [-0.98, -10.95, 12.22], [2.47, -12.57, 12.54], [-3.74, -5.72, 12.74], [-4.97, -7.15, 13.17], [0.98, -8.8, 13.5], [0.0, -10.44, 13.82], [1.24, -11.87, 14.27], [0.0, -13.74, 14.46], [1.51, -15.39, 14.78], [0.0, -17.03, 15.1], [-1.24, -10.19, 15.29], [2.49, -11.61, 15.75], [3.47, -13.26, 16.07], [-4.97, -6.19, 16.39], [-3.73, -7.61, 16.85], [0.0, -9.48, 17.03], [1.51, -11.13, 17.35], [0.0, -12.77, 17.67], [1.24, -14.65, 17.86], [0.0, -16.07, 18.32], [-1.51, -9.0, 18.64], [2.49, -10.65, 18.96], [-1.24, -12.07, 19.42], [2.49, -13.94, 19.6], [-3.47, -6.86, 19.93], [-4.96, -8.51, 20.23], [1.25, -10.39, 20.44], [-0.01, -11.83, 20.87], [1.0, -13.45, 21.25], [-0.01, -15.09, 21.57], [-6.22, -7.82, 21.96], [2.51, -9.69, 22.19], [-0.96, -11.33, 22.5], [2.4, -12.95, 23.02], [-3.74, -6.12, 23.05], [-5.03, -7.58, 23.47], [1.05, -9.21, 23.82], [0.39, -10.93, 23.73], [1.17, -12.14, 24.8], [0.38, -14.18, 24.51], [-5.8, -7.17, 25.13], [-0.15, -17.07, 25.62], [3.08, -7.79, 40.62], [1.85, -5.61, 39.12], [4.35, -5.61, 36.8], [-4.34, -12.15, 35.31], [1.88, -5.61, 33.05], [4.38, -5.6, 31.53], [3.2, -7.7, 29.07], [1.87, -5.58, 27.49], [-0.65, -14.33, 40.62], [-1.88, -12.15, 39.12], [0.62, -12.15, 36.8], [-0.61, -9.97, 35.31], [-1.86, -12.15, 33.05], [0.64, -12.14, 31.55], [-0.57, -14.29, 29.29], [-1.78, -12.2, 27.64], [-0.65, -5.61, 40.62], [-1.88, -3.43, 39.12], [0.62, -3.43, 36.8], [-0.61, -1.25, 35.31], [-1.86, -3.43, 33.05], [0.65, -3.45, 31.53], [-0.6, -5.66, 29.14], [-1.89, -3.41, 27.82], [-4.38, -12.15, 40.62], [-5.61, -9.97, 39.12], [-3.11, -9.97, 36.8], [-4.34, -7.79, 35.31], [-5.59, -9.97, 33.05], [-3.09, -9.97, 31.53], [-4.32, -12.17, 29.09], [-5.65, -9.93, 27.69], [-0.65, -9.97, 40.62], [-1.88, -7.79, 39.12], [0.62, -7.79, 36.8], [-0.61, -5.61, 35.31], [-1.86, -7.79, 33.05], [0.66, -7.79, 31.52], [-0.59, -10.03, 29.19], [-2.08, -7.91, 27.88], [-0.65, -1.26, 40.62], [5.58, -7.79, 39.12], [0.62, -16.51, 36.8], [-0.61, -14.33, 35.31], [5.61, -7.79, 33.05], [0.62, -16.52, 31.56], [-0.56, -1.32, 29.38], [5.88, -7.86, 27.75], [-4.38, -7.79, 40.62], [1.85, -14.33, 39.12], [-3.11, -5.61, 36.8], [3.12, -12.15, 35.31], [1.88, -14.33, 33.05], [-3.09, -5.61, 31.53], [-4.5, -7.81, 29.38], [1.95, -14.24, 27.86], [3.08, -12.15, 40.62], [1.85, -9.97, 39.12], [4.35, -9.97, 36.8], [3.12, -7.79, 35.31], [1.88, -9.97, 33.05], [4.37, -9.96, 31.54], [3.14, -12.08, 29.37], [1.96, -9.92, 27.68]], "largest_force_eV_per_A": 0.041}, "run_times": ["structure search with the learned potential PET-MAD and D3 (232 atoms): 548 s on 16 vCPUs (AMD EPYC).", "r²SCAN+rVV10 potentials and edges of a bulk crystal in our DFT code (8 atoms): 5 s on 16 vCPUs (AMD EPYC).", "HSE06 band edges of a bulk crystal in our DFT code (8 atoms): 9 s on 16 vCPUs (AMD EPYC).", "r²SCAN+rVV10 relaxation of a slab in our DFT code, 5 runs (64 to 232 atoms): 74 to 836 s each on 16 vCPUs (AMD EPYC, Intel Xeon).", "r²SCAN+rVV10 single point of a slab in our DFT code, 2 runs (232 atoms): 405 to 431 s each on 60 vCPUs (AMD EPYC, Intel Xeon).", "r²SCAN+rVV10 single point of a slab in our DFT code, 3 runs (64 to 168 atoms): 127 to 503 s each on 16 vCPUs (AMD EPYC, Intel Xeon)."]}